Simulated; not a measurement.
{"series": "Pairs of Y on a site of Hf with a defect on a site of Hf in monoclinic HfO2, at the charge +1", "what_changes": "the partner", "about": "These values are gathered from the members' own records, and the series may have further members that aren't given here. A pair of members is compared in the methods that have both. The methods disagree on it if two put it in opposite orders, each by more than any stated margin, and it's otherwise too close to tell if one is within that margin. Signs are counted likewise. A percentage is null where the mean size is within the margin. Agreement between methods doesn't show that they're right.", "quantities": [{"quantity": "the relaxation volume with the Fermi level tied to the conduction band's edge, in Å³", "methods_and_checks": ["Plane-wave PAW DFT, from supercells' stresses, with each method on its own lattice. Against measurements, and as a share of their mean size, HSE06 missed the volumes of 12 dopants in Si, Ge, GaAs and diamond by 20% on average, the pressure shifts of 16 levels in Si, Ge, GaAs and InP by 19%, and the traceless dipoles of 6 defects in Si and diamond by 26%, with every clear sign right. Most of those levels' shifts are largely the band's own. No other host was checked, and so no oxide or nitride."], "members": [{"member": "Nb on a site of Hf", "HSE06": 3.4, "DD-r²SCAN": 4.1, "HSEsol": 3.4}, {"member": "Sn on a site of Hf", "HSE06": 10.1, "DD-r²SCAN": 11.1, "HSEsol": 10.9}, {"member": "Ta on a site of Hf", "HSE06": 3.5, "DD-r²SCAN": 4.2, "HSEsol": 3.7}, {"member": "W on a site of Hf", "HSE06": 1.4, "DD-r²SCAN": 1.5, "r²SCAN": 1.8}], "agreement": {"margin": 0.7, "all methods": {"on_each_member's_sign": {"agree": 4, "disagree": 0}, "on_each_pair's_order": {"agree": 5, "disagree": 0, "too_close_to_tell": 1}}, "DD-r²SCAN against HSE06": {"on_each_member's_sign": {"agree": 4, "disagree": 0}, "on_each_pair's_order": {"agree": 5, "disagree": 0, "too_close_to_tell": 1}, "mean_difference": 0.625, "mean_absolute_difference_as_percent_of_the_mean_size": 13.6, "mean_absolute_difference_in_changes_between_members_as_percent_of_their_mean_size": 10.3}, "HSEsol against HSE06": {"on_each_member's_sign": {"agree": 3, "disagree": 0}, "on_each_pair's_order": {"agree": 2, "disagree": 0, "too_close_to_tell": 1}, "mean_difference": 0.333, "mean_absolute_difference_as_percent_of_the_mean_size": 5.9, "mean_absolute_difference_in_changes_between_members_as_percent_of_their_mean_size": 11.9}}}]}